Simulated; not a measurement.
{"material": "Fd-3m C(100) on P4₂/mnm Bi₂MgO₆(100)", "family": "junctions of semiconductors and insulators", "design": {"substrate": "Bi2MgO6", "film": "C", "fit": 1}, "method": "One abrupt interface between two stoichiometric slabs in vacuum, at 0 K, with the film strained to the substrate. Indices are on the axes of each space group's standard setting. Each crystal was relaxed beforehand in r²SCAN+rVV10 in VASP. The learned potential PET-MAD ranked its faces and endings, and with D3 chose the arrangement, and but for magnetic metals and some other magnets set the film's thinning and inner displacements and each slab's far face, which DFT holds as they are. r²SCAN+rVV10 in our DFT code (PAW, 480 eV, dipole correction) relaxed up to 6 Å on each side of the interface, and the same atoms of each slab alone, for up to three pairs of endings. The values are those of the pair with the highest work of separation less the cost of its two cuts, which is the potential's less what the bare slabs gain in DFT. Band edges are those of the unstrained bulk crystals in HSE06, plus any spin–orbit shift from r²SCAN in VASP, lined up by the atoms' potentials in each slab's middle, and followed to the interface along any field there.", "check_against_measurements": {"summary": "The valence offsets were compared with published measurements on 103 pairs, whatever face was measured, and the conduction offsets on 40, many of them derived from measured gaps. They were 0.91 and 0.93 eV off (root mean square). Half of the valence offsets were within 0.38 eV, but 19 missed by over 1 eV, and the worst by 3.9 eV. Sorted afterwards, those with a face that is said to be made neutral by a partly filled plane, or with a warning of a field, did no better than predicting no change, and those with a gap of over 6 eV were about 1.2 eV off. The work and the dipole are unchecked. About a fifth of the library was added after this comparison: most of its magnets, ordered alloys and semimetals, every crystal of over 24 atoms, and those with Pr, Nd or a noble gas.", "properties": {"valence offset": {"bar": "missed, with a mean error in a change of 0.92 eV, against a bar of 0.35 and 1.76 for predicting no change", "least_change_taken_as_resolved": "0.95 eV"}, "conduction offset": {"bar": "missed, with a mean error in a change of 0.70 eV, against a bar of 0.35 and 1.42 for predicting no change", "least_change_taken_as_resolved": "0.95 eV"}}}, "known_limit": "Our DFT code often warns that a k-mesh, which is shifted off Γ, lacks the crystal's symmetry. For 107 bulk crystals with that warning, the HSE06 gaps were within 0.1 eV of VASP's. Its effect on the slabs is untested.", "warnings": ["Spin–orbit coupling may close or invert Bi₂MgO₆'s gap, which these edges don't allow for, so they may be out by a few tenths of an eV.", "Nothing tests how far the two crystals would react in time, or whether this interface could be grown. Other faces, endings or oxygen contents can give very different values."], "caution": "Some of these results are doubtful; see the notes after them.", "substrate": {"formula": "Bi2MgO6", "space_group": "P4_2/mnm", "lattice_lengths_A": [4.826, 4.826, 9.764], "face": "(100)", "cells_in_the_ending": 1, "outer_planes_before_relaxing": "O₃, Bi₂Mg at 1.0 Å, O₃ at 1.9 Å, O₃ at 2.4 Å", "on_the_relaxed_bare_face": "each element's outermost atom lies at a depth of 0.0 Å for O, 1.1 Å for Mg and 1.1 Å for Bi", "hse06_gap_eV": 1.07, "r2scan_rvv10_gap_without_spin_orbit_coupling_eV": 0.1, "spin_orbit_coupling_included": true, "bare_ionisation_energy_eV": 8.96, "bare_electron_affinity_eV": 7.89}, "film": {"formula": "C", "space_group": "Fd-3m", "lattice_lengths_A": [3.559, 3.559, 3.559], "face": "(100)", "cells_in_the_ending": 1, "outer_planes_before_relaxing": "C, C at 0.9 Å, C at 1.8 Å, C at 2.7 Å", "note": "The lattice lengths are the unstrained crystal's, and the bare levels the strained film's.", "hse06_gap_eV": 5.3, "r2scan_rvv10_gap_without_spin_orbit_coupling_eV": 4.34, "spin_orbit_coupling_included": false, "bare_ionisation_energy_eV": 6.5, "bare_electron_affinity_eV": 1.2}, "fit": "8 cells of C(100) on 1 of Bi₂MgO₆(100), with [011] along [010], in 47.1 Å² and 234 atoms; the film is strained by −3.0% and −4.1% in the plane and +0.8% along its normal", "values": {"valence_offset_eV": 0.67, "conduction_offset_eV": 4.91, "work_of_separation_J_per_m2": 3.35, "shortest_distance_across_A": 1.35, "interface_dipole_eV": -1.78, "alignment": "staggered (type II), with the lower conduction edge in Bi₂MgO₆ and the higher valence edge in C"}, "standard_errors": {"valence_offset_eV": 0.2, "conduction_offset_eV": 0.2, "interface_dipole_eV": 0.2}, "definitions": {"valence_offset_eV": "The film's valence edge less the substrate's.", "conduction_offset_eV": "The film's conduction edge less the substrate's.", "work_of_separation_J_per_m2": "The energy to part the interface into two relaxed slabs, with the film still strained.", "shortest_distance_across_A": "The shortest distance between an atom of the substrate and one of the film.", "interface_dipole_eV": "How far joining raises the film's levels against the substrate's, from where a common vacuum level puts them.", "standard_errors": "Rough allowances for tied endings, a field in a slab, charge in r²SCAN's bands or a semimetal's gap on the k-mesh. They aren't statistical, and leave out the method's own error."}, "search": ["the learned potential PET-MAD, with D3's dispersion, relaxed 32 placings of 2 pairs of endings, and has a work of separation of 3.16 J/m² for this one", "Bi₂MgO₆ ends, before relaxing and in one cell of its face, in O₃, Bi₂Mg at 1.0 Å, O₃ at 1.9 Å, O₃ at 2.4 Å", "C ends, before relaxing and in one cell of its face, in C, C at 0.9 Å, C at 1.8 Å, C at 2.7 Å", "the far face of C, away from the interface, is capped with hydrogen, which the count of atoms includes"], "other_endings": ["in the same DFT with Bi₂MgO₆ ending in O, O₂ at 0.5 Å, Bi₂Mg at 1.5 Å, O₃ at 2.4 Å (the cut goes through a plane of O₃, and leaves it partly filled, with O), which ranks 0.31 J/m² behind: valence offset +0.61 eV, conduction offset +4.85 eV, dipole −0.66 eV and work of separation 3.00 J/m², with a bare ionisation energy of 7.77 eV for Bi₂MgO₆ and C–O nearest across (its joined cell's furthest atom, of O, moved 1.10 Å; less sure, for a field in a slab, charge in r²SCAN's own bands and states deep in a bare slab's gap)"], "bonding": "shortest distance across 1.35 Å (C–O, the film's atom first); contacts within 1.17 times their covalent radii and 0.7 Å of both atoms' shortest: C–O 6.4 per nm² at 1.35–1.37 Å, C–Bi 2.1 per nm² at 2.52 Å", "structure": {"cell_A": [[4.826, 0.0, 0.0], [0.0, 9.764, 0.0], [0.0, 0.0, 53.76]], "symbols": "O O O Bi Bi Mg O O O O O O Bi Bi Mg O O O O O O Bi Bi Mg O O O O O O Bi Bi Mg O O O O O O Bi Bi Mg O O O O O O Bi Bi Mg O O O O O O Bi Bi Mg O O O O O O Bi Bi Mg O O O O O O Bi Bi Mg O O O O O O Bi Bi Mg O O O C C C C C C C C C C C C C C C C H H C C C C C C C C C C C C C C C C H H C C C C C C C C C C C C C C C C H H C C C C C C C C C C C C C C C C H H C C C C C C C C C C C C C C C C H H C C C C C C C C C C C C C C C C H H C C C C C C C C C C C C C C C C H H C C C C C C C C C C C C C C C C H H", "substrate_atoms": 90, "positions_from_the_learned_potential_A": [[3.23, 0.0, 7.2], [3.11, 6.55, 7.23], [3.1, 3.22, 7.23], [2.49, 1.66, 8.28], [2.49, 8.11, 8.28], [2.48, 4.88, 8.26], [1.35, 3.26, 9.13], [1.35, 6.51, 9.13], [1.33, 9.76, 9.05], [3.82, 4.88, 9.78], [3.85, 8.18, 9.82], [3.85, 1.59, 9.82], [4.82, 6.51, 10.71], [4.82, 3.25, 10.71], [0.0, 0.0, 10.71], [0.95, 1.61, 11.6], [0.95, 8.16, 11.6], [0.96, 4.88, 11.65], [3.37, 9.76, 12.18], [3.35, 6.5, 12.19], [3.35, 3.26, 12.19], [2.41, 1.63, 13.12], [2.41, 8.14, 13.12], [2.41, 4.88, 13.12], [1.49, 3.27, 14.05], [1.49, 6.49, 14.05], [1.46, 0.0, 14.08], [3.87, 4.88, 14.58], [3.9, 8.15, 14.61], [3.9, 1.61, 14.61], [0.0, 6.51, 15.54], [0.0, 3.25, 15.54], [0.0, 0.0, 15.54], [0.93, 1.61, 16.46], [0.93, 8.15, 16.46], [0.95, 4.88, 16.49], [3.37, 0.0, 16.99], [3.34, 6.49, 17.02], [3.34, 3.27, 17.02], [2.41, 1.63, 17.95], [2.41, 8.14, 17.95], [2.41, 4.88, 17.95], [1.49, 3.27, 18.88], [1.49, 6.49, 18.88], [1.46, 0.0, 18.9], [3.87, 4.88, 19.41], [3.9, 8.15, 19.43], [3.9, 1.61, 19.43], [0.0, 6.51, 20.36], [0.0, 3.25, 20.36], [0.0, 0.0, 20.36], [0.93, 1.61, 21.29], [0.93, 8.15, 21.29], [0.95, 4.88, 21.32], [3.37, 0.0, 21.82], [3.34, 6.49, 21.85], [3.34, 3.27, 21.85], [2.41, 1.63, 22.77], [2.41, 8.14, 22.77], [2.41, 4.88, 22.77], [1.49, 3.27, 23.7], [1.49, 6.49, 23.7], [1.46, 0.0, 23.73], [3.87, 4.88, 24.23], [3.9, 8.15, 24.26], [3.9, 1.61, 24.26], [0.0, 6.51, 25.19], [0.0, 3.25, 25.19], [0.0, 0.0, 25.19], [0.94, 1.63, 26.15], [0.94, 8.17, 26.06], [0.95, 4.89, 26.15], [3.45, 9.75, 26.73], [3.39, 6.49, 26.79], [3.36, 3.3, 26.73], [2.47, 1.64, 27.59], [2.36, 8.12, 27.56], [2.35, 4.89, 27.66], [1.51, 3.22, 28.62], [1.28, 6.58, 28.5], [1.44, 0.02, 28.45], [3.9, 4.79, 29.12], [3.69, 8.24, 29.26], [3.87, 1.59, 29.26], [4.58, 6.53, 30.03], [0.1, 3.17, 30.13], [0.08, 9.72, 29.82], [1.1, 1.14, 31.0], [1.0, 8.29, 31.0], [1.47, 5.62, 30.87], [2.48, 3.44, 45.51], [2.62, 4.66, 44.67], [3.82, 4.66, 43.77], [3.82, 3.44, 42.88], [2.62, 3.44, 41.98], [2.61, 4.66, 41.09], [3.82, 4.66, 40.19], [3.82, 3.44, 39.3], [2.61, 3.44, 38.4], [2.61, 4.66, 37.5], [3.82, 4.66, 36.61], [3.84, 3.44, 35.71], [2.63, 3.44, 34.86], [2.63, 4.68, 34.02], [3.79, 4.67, 33.0], [3.34, 3.43, 32.27], [1.46, 3.42, 45.74], [2.8, 3.44, 46.56], [2.48, 1.0, 45.51], [2.62, 2.22, 44.67], [3.82, 2.22, 43.77], [3.82, 1.0, 42.88], [2.62, 1.0, 41.98], [2.61, 2.22, 41.09], [3.82, 2.22, 40.19], [3.82, 1.0, 39.3], [2.61, 1.0, 38.4], [2.61, 2.22, 37.5], [3.82, 2.22, 36.61], [3.84, 1.0, 35.71], [2.62, 0.99, 34.86], [2.62, 2.2, 34.03], [3.77, 2.2, 33.0], [3.37, 0.99, 32.27], [1.46, 0.98, 45.74], [2.8, 1.0, 46.56], [2.48, 8.32, 45.51], [2.62, 9.54, 44.67], [3.82, 9.54, 43.77], [3.82, 8.32, 42.88], [2.62, 8.32, 41.98], [2.61, 9.54, 41.09], [3.82, 9.54, 40.19], [3.82, 8.32, 39.3], [2.61, 8.32, 38.4], [2.61, 9.54, 37.5], [3.82, 9.54, 36.61], [3.82, 8.32, 35.71], [2.6, 8.32, 34.85], [2.58, 9.54, 33.99], [3.76, 9.54, 32.97], [3.36, 8.33, 32.27], [1.46, 8.31, 45.74], [2.8, 8.32, 46.56], [2.48, 5.88, 45.51], [2.62, 7.1, 44.67], [3.82, 7.1, 43.77], [3.82, 5.88, 42.88], [2.62, 5.88, 41.98], [2.61, 7.1, 41.09], [3.82, 7.1, 40.19], [3.82, 5.88, 39.3], [2.61, 5.88, 38.4], [2.61, 7.1, 37.5], [3.82, 7.1, 36.61], [3.83, 5.88, 35.72], [2.62, 5.89, 34.86], [2.59, 7.1, 33.99], [3.76, 7.12, 33.01], [3.46, 5.9, 32.21], [1.46, 5.86, 45.74], [2.8, 5.88, 46.56], [0.06, 3.44, 45.51], [0.21, 4.66, 44.67], [1.41, 4.66, 43.77], [1.41, 3.44, 42.88], [0.2, 3.44, 41.98], [0.2, 4.66, 41.09], [1.41, 4.66, 40.19], [1.41, 3.44, 39.3], [0.2, 3.44, 38.4], [0.2, 4.66, 37.5], [1.41, 4.66, 36.61], [1.4, 3.44, 35.72], [0.21, 3.44, 34.78], [0.23, 4.66, 33.84], [1.51, 4.66, 33.04], [1.9, 3.44, 32.3], [3.88, 3.42, 45.74], [0.39, 3.44, 46.56], [0.06, 1.0, 45.51], [0.21, 2.22, 44.67], [1.41, 2.22, 43.77], [1.41, 1.0, 42.88], [0.2, 1.0, 41.98], [0.2, 2.22, 41.09], [1.41, 2.22, 40.19], [1.41, 1.0, 39.3], [0.2, 1.0, 38.4], [0.2, 2.22, 37.5], [1.41, 2.22, 36.61], [1.4, 0.99, 35.72], [0.2, 1.0, 34.77], [0.2, 2.22, 33.84], [1.49, 2.23, 33.05], [1.76, 1.02, 32.16], [3.88, 0.98, 45.74], [0.39, 1.0, 46.56], [0.06, 8.32, 45.51], [0.21, 9.54, 44.67], [1.41, 9.54, 43.77], [1.41, 8.32, 42.88], [0.2, 8.32, 41.98], [0.2, 9.54, 41.09], [1.41, 9.54, 40.19], [1.41, 8.32, 39.3], [0.2, 8.32, 38.4], [0.2, 9.54, 37.5], [1.41, 9.54, 36.61], [1.39, 8.33, 35.71], [0.19, 8.32, 34.77], [0.19, 9.54, 33.84], [1.46, 9.55, 33.02], [1.73, 8.31, 32.15], [3.88, 8.31, 45.74], [0.39, 8.32, 46.56], [0.06, 5.88, 45.51], [0.21, 7.1, 44.67], [1.41, 7.1, 43.77], [1.41, 5.88, 42.88], [0.2, 5.88, 41.98], [0.2, 7.1, 41.09], [1.41, 7.1, 40.19], [1.41, 5.88, 39.3], [0.2, 5.88, 38.4], [0.2, 7.1, 37.5], [1.41, 7.1, 36.61], [1.39, 5.88, 35.71], [0.2, 5.88, 34.77], [0.2, 7.1, 33.84], [1.47, 7.09, 33.0], [1.86, 5.84, 32.15], [3.88, 5.86, 45.74], [0.39, 5.88, 46.56]], "relaxed_positions_A": [[3.23, 0.0, 7.2], [3.11, 6.55, 7.23], [3.1, 3.22, 7.23], [2.49, 1.66, 8.28], [2.49, 8.11, 8.28], [2.48, 4.88, 8.26], [1.35, 3.26, 9.13], [1.35, 6.51, 9.13], [1.33, 9.76, 9.05], [3.82, 4.88, 9.78], [3.85, 8.18, 9.82], [3.85, 1.59, 9.82], [4.82, 6.51, 10.71], [4.82, 3.25, 10.71], [0.0, 0.0, 10.71], [0.95, 1.61, 11.6], [0.95, 8.16, 11.6], [0.96, 4.88, 11.65], [3.37, 9.76, 12.18], [3.35, 6.5, 12.19], [3.35, 3.26, 12.19], [2.41, 1.63, 13.12], [2.41, 8.14, 13.12], [2.41, 4.88, 13.12], [1.49, 3.27, 14.05], [1.49, 6.49, 14.05], [1.46, 0.0, 14.08], [3.87, 4.88, 14.58], [3.9, 8.15, 14.61], [3.9, 1.61, 14.61], [0.0, 6.51, 15.54], [0.0, 3.25, 15.54], [0.0, 0.0, 15.54], [0.93, 1.61, 16.46], [0.93, 8.15, 16.46], [0.95, 4.88, 16.49], [3.37, 0.0, 16.99], [3.34, 6.49, 17.02], [3.34, 3.27, 17.02], [2.41, 1.63, 17.95], [2.41, 8.14, 17.95], [2.41, 4.88, 17.95], [1.49, 3.27, 18.88], [1.49, 6.49, 18.88], [1.46, 0.0, 18.9], [3.87, 4.88, 19.41], [3.9, 8.15, 19.43], [3.9, 1.61, 19.43], [0.0, 6.51, 20.36], [0.0, 3.25, 20.36], [0.0, 0.0, 20.36], [0.93, 1.61, 21.29], [0.93, 8.15, 21.29], [0.95, 4.88, 21.32], [3.37, 0.0, 21.82], [3.34, 6.49, 21.85], [3.34, 3.27, 21.85], [2.41, 1.63, 22.77], [2.41, 8.14, 22.77], [2.41, 4.88, 22.77], [1.49, 3.27, 23.7], [1.49, 6.49, 23.7], [1.46, 0.0, 23.73], [3.87, 4.88, 24.23], [3.9, 8.15, 24.26], [3.9, 1.61, 24.26], [0.0, 6.51, 25.19], [0.0, 3.25, 25.19], [0.0, 0.0, 25.19], [0.95, 1.64, 26.12], [0.95, 8.16, 26.04], [0.96, 4.89, 26.14], [3.41, 9.74, 26.68], [3.36, 6.5, 26.74], [3.38, 3.29, 26.71], [2.48, 1.63, 27.58], [2.35, 8.12, 27.58], [2.37, 4.9, 27.66], [1.52, 3.22, 28.56], [1.29, 6.59, 28.52], [1.4, 0.03, 28.4], [3.89, 4.85, 29.11], [3.74, 8.26, 29.19], [3.86, 1.56, 29.23], [4.54, 6.56, 30.1], [0.1, 3.19, 30.08], [0.11, 9.71, 29.83], [1.13, 1.14, 30.99], [1.08, 8.27, 30.96], [1.41, 5.57, 30.91], [2.46, 3.41, 45.55], [2.6, 4.63, 44.71], [3.81, 4.63, 43.8], [3.8, 3.41, 42.92], [2.6, 3.41, 42.02], [2.6, 4.63, 41.13], [3.8, 4.63, 40.23], [3.8, 3.41, 39.33], [2.6, 3.41, 38.44], [2.6, 4.63, 37.54], [3.8, 4.63, 36.64], [3.82, 3.41, 35.75], [2.61, 3.41, 34.9], [2.61, 4.65, 34.06], [3.77, 4.65, 33.03], [3.31, 3.41, 32.33], [1.45, 3.4, 45.78], [2.78, 3.41, 46.6], [2.46, 0.97, 45.55], [2.6, 2.19, 44.71], [3.81, 2.19, 43.8], [3.8, 0.97, 42.92], [2.6, 0.97, 42.02], [2.6, 2.19, 41.13], [3.8, 2.19, 40.23], [3.8, 0.97, 39.33], [2.6, 0.97, 38.44], [2.6, 2.19, 37.54], [3.8, 2.19, 36.64], [3.82, 0.96, 35.75], [2.6, 0.96, 34.89], [2.59, 2.18, 34.07], [3.75, 2.17, 33.04], [3.35, 0.97, 32.33], [1.45, 0.96, 45.78], [2.78, 0.97, 46.6], [2.46, 8.29, 45.55], [2.6, 9.51, 44.71], [3.81, 9.51, 43.8], [3.8, 8.29, 42.92], [2.6, 8.29, 42.02], [2.6, 9.51, 41.13], [3.8, 9.51, 40.23], [3.8, 8.29, 39.33], [2.6, 8.29, 38.44], [2.6, 9.51, 37.54], [3.8, 9.51, 36.64], [3.81, 8.29, 35.74], [2.59, 8.29, 34.87], [2.57, 9.51, 34.0], [3.78, 9.5, 32.95], [3.36, 8.28, 32.27], [1.45, 8.28, 45.78], [2.78, 8.3, 46.6], [2.46, 5.85, 45.55], [2.6, 7.07, 44.71], [3.81, 7.07, 43.8], [3.8, 5.85, 42.92], [2.6, 5.85, 42.02], [2.6, 7.07, 41.13], [3.8, 7.07, 40.23], [3.8, 5.85, 39.33], [2.6, 5.85, 38.44], [2.6, 7.07, 37.54], [3.8, 7.07, 36.64], [3.82, 5.86, 35.75], [2.6, 5.86, 34.91], [2.57, 7.07, 34.03], [3.73, 7.08, 33.06], [3.42, 5.88, 32.25], [1.45, 5.84, 45.78], [2.78, 5.86, 46.6], [0.05, 3.41, 45.55], [0.19, 4.63, 44.71], [1.39, 4.63, 43.8], [1.39, 3.41, 42.92], [0.19, 3.41, 42.02], [0.18, 4.63, 41.13], [1.39, 4.63, 40.23], [1.39, 3.41, 39.33], [0.18, 3.41, 38.44], [0.18, 4.63, 37.54], [1.39, 4.63, 36.64], [1.38, 3.41, 35.75], [0.19, 3.41, 34.81], [0.2, 4.63, 33.87], [1.49, 4.64, 33.07], [1.89, 3.41, 32.35], [3.86, 3.4, 45.78], [0.37, 3.41, 46.6], [0.05, 0.97, 45.55], [0.19, 2.19, 44.71], [1.39, 2.19, 43.8], [1.39, 0.97, 42.92], [0.19, 0.97, 42.02], [0.18, 2.19, 41.13], [1.39, 2.19, 40.23], [1.39, 0.97, 39.33], [0.18, 0.97, 38.44], [0.18, 2.19, 37.54], [1.39, 2.19, 36.64], [1.38, 0.96, 35.75], [0.18, 0.97, 34.8], [0.19, 2.19, 33.88], [1.46, 2.18, 33.07], [1.74, 1.0, 32.18], [3.86, 0.96, 45.78], [0.37, 0.97, 46.6], [0.05, 8.29, 45.55], [0.19, 9.51, 44.71], [1.39, 9.51, 43.8], [1.39, 8.29, 42.92], [0.19, 8.29, 42.02], [0.18, 9.51, 41.13], [1.39, 9.51, 40.23], [1.39, 8.29, 39.33], [0.18, 8.29, 38.44], [0.18, 9.51, 37.54], [1.39, 9.51, 36.64], [1.38, 8.3, 35.74], [0.18, 8.29, 34.8], [0.18, 9.51, 33.86], [1.43, 9.52, 33.03], [1.73, 8.29, 32.17], [3.86, 8.28, 45.78], [0.37, 8.3, 46.6], [0.05, 5.85, 45.55], [0.19, 7.07, 44.71], [1.39, 7.07, 43.8], [1.39, 5.85, 42.92], [0.19, 5.85, 42.02], [0.18, 7.07, 41.13], [1.39, 7.07, 40.23], [1.39, 5.85, 39.33], [0.18, 5.85, 38.44], [0.18, 7.07, 37.54], [1.39, 7.07, 36.64], [1.38, 5.85, 35.75], [0.18, 5.85, 34.81], [0.18, 7.07, 33.88], [1.44, 7.06, 33.02], [1.83, 5.82, 32.19], [3.86, 5.84, 45.78], [0.37, 5.86, 46.6]], "largest_force_eV_per_A": 0.177}, "notes_on_the_results": {"warnings": ["Alone, the slab of C has states deep in its gap, as a face that isn't fully reconstructed does. Its bare levels, the dipole and the work may therefore be far from a real surface's, and so may the line-up where the crystals hardly bond.", "In r²SCAN's narrower gaps the two crystals' bands overlap, so charge that passes between them may make the offsets too small.", "The crystals have begun to react or mix, and the values include that. These atoms have lost at least half of their shortest bonds to their own crystal, and are bonded to the other: 1 O of Bi₂MgO₆ (from Bi to C)."]}, "run_times": ["structure search with the learned potential PET-MAD and D3 (234 atoms): 779 s on 16 vCPUs (AMD EPYC).", "r²SCAN+rVV10 potentials and edges of a bulk crystal in our DFT code, 2 runs (2 to 18 atoms): 6 to 7 s each on 16 vCPUs (AMD EPYC).", "HSE06 band edges of a bulk crystal in our DFT code, 2 runs (2 to 18 atoms): 4 to 12 s each on 16 vCPUs (AMD EPYC).", "r²SCAN+rVV10 relaxation of a slab in our DFT code, 6 runs (90 to 234 atoms): 92 to 1,762 s each on 16 vCPUs (AMD EPYC, Intel Xeon).", "r²SCAN+rVV10 single point of a slab in our DFT code, 5 runs (90 to 234 atoms): 36 to 354 s each on 16 vCPUs (AMD EPYC, Intel Xeon)."]}